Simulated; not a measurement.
{"formula": "TlInF3", "space_group": "I4/mmm", "property": "orbital make-up of the electronic states", "method": {"name": "r²SCAN, with Löwdin's projections of the states", "program": "our DFT code", "known_error": "In our tests on 61 crystals, our DFT code and VASP agreed within 0.05 eV on a centre and 1 point on a share nine times in ten, but another choice of orbitals often changes a share by 10 to 60% of itself, and typically moves a centre by 0.1 eV, or by 0.3 for an early metal's d and 0.7 for a metal's p."}, "notes": ["Our DFT code projects the states on free atoms' orbitals, made orthogonal by Löwdin's method, and our own script averages over energy, so counts and shares are approximate.", "A shell's centre is the mean energy of the middle 80% of its filled states, over all its element's atoms, and its marks are the means around their 10% and 90% points. Its count includes its share of the bonds, so a formally empty shell has one too.", "What a shell has below the lowest energy that is counted, as in the 2s bands of N, O and F, is left out, so its count can be short.", "Energies are from the valence-band top, and states are counted down to −12 eV, or −17 for Tl 6s and In 5s. A shell may have gaps between its marks, so its centre is a mean and needn't be a level. Weight in a distant band can pull a mark far out, and the centre too.", "The shares of the highest filled and the lowest empty state are means over any states that are degenerate with them. Those within 0.3 eV can differ, since a flatter band nearby can outweigh that state.", "The rest of the states lies in shells that aren't named, such as most elements' outer s, or in no orbital, as between the atoms.", "These states are calculated without spin–orbit coupling, which would split In 5p and Tl 6p.", "The remaining notes are on the crystal's structure and ground state.", "Without spin–orbit coupling, the gap in r²SCAN of a halide of Tl or Pb is typically about 10% too narrow."], "caution": "The crystal's structure or ground state is in some doubt; see the notes after the results.", "structure": {"cell": {"a": 4.294, "c": 20.16}, "sites": [["Tl", "4e", 0, 0, 0.1826], ["In", "4e", 0, 0, 0.432], ["F", "4e", 0, 0, 0.3272], ["F", "8g", 0, 0.5, 0.0915]], "relaxed_in": "r²SCAN", "starting_structure": "a guess, made by putting other elements into another crystal's structure, and relaxing or resizing it with learned potentials"}, "values": {"filled_shells": {"Tl 6s": {"electrons_per_atom": 1.8, "centre_eV": -3.21, "lower_mark_eV": -5.3, "upper_mark_eV": -1.6}, "Tl 6p": {"electrons_per_atom": 0.5, "centre_eV": -3.91, "lower_mark_eV": -5.3, "upper_mark_eV": -2.1}, "In 5s": {"electrons_per_atom": 0.8, "centre_eV": -3.92, "lower_mark_eV": -7.0, "upper_mark_eV": -0.3}, "In 5p": {"electrons_per_atom": 0.8, "centre_eV": -3.32, "lower_mark_eV": -5.7, "upper_mark_eV": -0.3}, "F 2p": {"electrons_per_atom": 5.6, "centre_eV": -3.82, "lower_mark_eV": -5.6, "upper_mark_eV": -2.5}}, "shares_within_0.3_eV_of_the_valence_band_top_percent": {"In 5p": 35, "In 5s": 31, "F 2p": 30, "Tl 6p": 1, "the rest": 4}, "shares_within_0.3_eV_of_the_conduction_band_bottom_percent": {"In 5s": 55, "Tl 6p": 18, "F 2p": 11, "In 5p": 3, "Tl 6s": 3, "the rest": 10}, "shares_of_the_highest_filled_state_percent": {"In 5p": 39, "In 5s": 31, "F 2p": 26, "the rest": 3}, "shares_of_the_lowest_empty_state_percent": {"In 5s": 61, "Tl 6p": 13, "F 2p": 9, "Tl 6s": 5, "In 5p": 2, "the rest": 10}}, "ground_state": {"method": "r²SCAN", "program": "our DFT code", "energy_above_hull_meV_per_atom": 0, "magnetic_order": "none"}, "notes_on_the_results": {"notes": ["The remaining notes are on the crystal's structure and ground state.", "Learned potentials relaxed some other structures of this formula and put them higher, and DFT didn't calculate them, so one may still be lower."]}, "run_times": {"this_property": ["Our DFT code, r²SCAN single point with density of states (10 atoms, 6×6×6 k-mesh, 13×13×13 k-mesh for the density of states): 12 s on 16 vCPUs (AMD EPYC)."]}}